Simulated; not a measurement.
{"formula": "MnPd3Cu2", "space_group": "P-3m1", "property": "orbital make-up of the electronic states", "method": {"name": "r²SCAN, with Löwdin's projections of the states", "program": "our DFT code", "known_error": "In our tests on 61 crystals, our DFT code and VASP agreed within 0.05 eV on a centre and 1 point on a share nine times in ten, but another choice of orbitals often changes a share by 10 to 60% of itself, and typically moves a centre by 0.1 eV, or by 0.3 for an early metal's d and 0.7 for a metal's p."}, "notes": ["Our DFT code projects the states on free atoms' orbitals, made orthogonal by Löwdin's method, and our own script averages over energy, so counts and shares are approximate.", "A shell's centre is the mean energy of the middle 80% of its filled states, over all its element's atoms, and its marks are the means around their 10% and 90% points. Its count includes its share of the bonds, so a formally empty shell has one too.", "Energies are from the Fermi level, and states are counted down to −12 eV. A shell may have gaps between its marks, so its centre is a mean and needn't be a level. Weight in a distant band can pull a mark far out, and the centre too.", "Densities of states are of both spins, and are converged to about 5%, except beside narrow peaks and in dips. Those at the Fermi level are averaged over about 0.1 eV, so beside a steep edge they take in its tail.", "The remaining notes are on the crystal's structure and ground state.", "r²SCAN can give a metal moments that are too large, or that the real one lacks, and can choose the wrong order."], "caution": "Some of these results are doubtful; see the notes after them.", "structure": {"cell": {"a": 4.27, "c": 5.226}, "sites": [["Mn", "1a", 0, 0, 0], ["Pd", "1b", 0, 0, 0.5], ["Pd", "2d", "1/3", "2/3", 0.1746], ["Cu", "2d", "1/3", "2/3", 0.669]], "relaxed_in": "r²SCAN", "starting_structure": "a guess, made by putting other elements into another crystal's structure, and relaxing or resizing it with learned potentials"}, "values": {"filled_shells": {"Mn 3d": {"electrons_per_atom": 5.4, "centre_eV": -3.11, "lower_mark_eV": -4.9, "upper_mark_eV": -1.3}, "Pd 4d": {"electrons_per_atom": 9.5, "centre_eV": -2.96, "lower_mark_eV": -4.8, "upper_mark_eV": -1.1}, "Cu 3d": {"electrons_per_atom": 9.8, "centre_eV": -2.2, "lower_mark_eV": -4.0, "upper_mark_eV": -1.1}}, "states_at_the_fermi_level_per_eV_per_atom": 0.24, "mean_states_per_eV_per_atom_in_ranges_from_the_fermi_level": {"−1.5 to 0 eV": 1.34, "−0.3 to 0 eV": 0.22, "0 to 0.3 eV": 0.23, "0 to 1.5 eV": 0.33}, "shares_at_the_fermi_level_percent": {"Pd 4d": 27, "Cu 3d": 19, "Mn 3d": 9, "the rest": 45}, "states_at_the_fermi_level_per_eV_per_atom_of_its_element": {"Mn 3d": 0.13, "Pd 4d": 0.13, "Cu 3d": 0.14}}, "ground_state": {"method": "r²SCAN", "program": "our DFT code", "energy_above_hull_meV_per_atom": 1, "magnetic_order": "ferromagnetic", "kind_of_order_is_decided_in_this_method": false}, "notes_on_the_results": {"notes": ["Within 1.5 eV of the Fermi level the density of states, per eV and atom and averaged over about 0.1 eV, is highest (3.59) at the lower end of that range. Within 1.5 eV of the Fermi level it is lowest (0.20) at +0.40 eV.", "The rest of the states lies in shells that aren't named, such as most elements' outer s, or in no orbital, as between the atoms. At the Fermi level it is so large that the named shells are a poor description. Most metals' empty p shells aren't projected on, so their neighbours' counts and shares take in part of that weight.", "The remaining notes are on the crystal's structure and ground state.", "The magnetic order is undecided, since the lowest states are too close to rank with confidence."]}, "run_times": {"this_property": ["Our DFT code, r²SCAN single point with density of states (6 atoms, 700 k-points, 4,212-point k-mesh for the density of states, spin-polarised): 36 s on 16 vCPUs (AMD EPYC)."]}}